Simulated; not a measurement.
{"property": "nucleation of a metal on a surface: a small cluster, flat against heaped", "metal": "Re", "atoms": 4, "substrate": "hydroxylated α-Al₂O₃(0001), with 15.3 bridging OH per nm²", "series": ["Re clusters on hydroxylated α-Al₂O₃(0001), with 15.3 bridging OH per nm², by the number of atoms", "Clusters of 4 atoms on hydroxylated α-Al₂O₃(0001), with 15.3 bridging OH per nm², by the metal", "Clusters of 4 Re atoms, by the substrate"], "slab": "The slab was cut from the bulk crystal, with 4 Al–O₃–Al layers, of which the lowest is held. Each outer Al was replaced by three H. Its back is bare and relaxed. Its cell has 154 atoms.", "method": "Plane-wave PAW DFT, with a dipole correction, a 2×2 k-mesh and 0.03 eV of Gaussian smearing, from which the energies are extrapolated to none. r²SCAN+rVV10 (cutoff 570 eV) chose the structures. PBEsol (510 eV) and rev-vdW-DF2 (510 eV) relaxed those again wherever they give a value, with no wider search. All are on r²SCAN+rVV10's lattice. HSE06+D3(BJ) (510 eV) gives single points on r²SCAN+rVV10's structures. In the DFT code each final energy had a search for lower electronic states with collinear spins, which doesn't try every magnetic order. There is no spin–orbit, zero-point or thermal term, and no vibrations were calculated. The free atom is in each method's lowest state, which needn't be the real atom's.", "search": "The learned potentials PET-MAD-S v1.6.0 and PET-OMat-S v1.0.0 (with D3) and a third one relaxed 450 random, grown and altered starts, and any that split or came within 4.3 Å of its periodic image was dropped. r²SCAN+rVV10 at 450 eV on a 1×1 k-mesh shifted off Γ began to relax 17 of their low structures, and went on with 7, of which 2 had the full settings. A potential also chose some of the relaxations' steps, but every structure here ends on DFT's own forces (at most 0.06 eV/Å, or 0.08 in the other relaxed methods).", "definitions": "A cluster is heaped if an atom sits on top of others, or stands over 1.2 Å above one and clearly further from the slab, so an upright one counts. Any other is called flat, and can be tilted, puckered or even three-dimensional. Either may be a saddle. One under which a bond of the slab has parted counts apart, as reacted. Reactions, alloying and defects weren't searched for. But for their difference, the energies are of the lower of flat and heaped, and a positive binding is a gain.", "known_errors": "This method missed our own marks against measurements. In r²SCAN+rVV10, dimers' binding on metals had a median error of 47% (0.09 eV; always guessing the measured median gives 34%), too strong in 6 of 14, with the right sign in 10 of 11 changes over 0.1 eV. Lone atoms' binding, nearly all on metals, had a median error of 26% (0.53 eV; always guessing the measured median gives 15%), too strong in 21 of 26, with the right sign in 48 of 62 changes over 0.1 eV. Whether the flat cluster of six is the lower gave the observed wetting in 50 of 59 pairs, and wrongly said 'wets' in 9 and 'does not wet' in 0, while guessing that metals alone are wetted gets 50. No nitride, silica or passivated face was among these. A search of twice the effort from another seed, on 25 random pairs of this sort, ended over 0.1 eV lower for 8 of 129 structures and as much higher for 1 (by at most 1.2 eV, or 11% of that one's binding against free atoms). It found 6 forms that the first hadn't, and missed 3. With a denser mesh (and a metal one layer thicker) or a wider sheet, the binding per atom of 12 clusters of four against free atoms moved by at most 0.09 eV (2%). Heaped less flat moved by at most 0.11 eV (10% of its mean size), but for one case whose new search missed the lowest heap, by 2.0 eV.", "doubts": ["Some of these results are doubtful; see the notes after them."], "note": "Its flat form's atoms differ in height by 1.1 Å, so that form isn't a level layer.", "energies_eV": {"heaped less flat, for the whole cluster (positive if flat is lower)": {"r²SCAN+rVV10": -0.08, "PBEsol": -0.18, "rev-vdW-DF2": -0.24, "HSE06+D3(BJ)": 0.02}, "binding per atom, against lone adatoms": {"r²SCAN+rVV10": 2.92, "PBEsol": 3.85, "rev-vdW-DF2": 3.47, "HSE06+D3(BJ)": 2.41}, "binding of the last atom, against a lone adatom": {"r²SCAN+rVV10": 4.51, "PBEsol": 5.61, "rev-vdW-DF2": 5.1}, "energy per atom over the bulk metal": {"r²SCAN+rVV10": 4.25, "PBEsol": 4.27, "rev-vdW-DF2": 4.01}, "binding per atom, against free atoms": {"r²SCAN+rVV10": 3.71, "PBEsol": 4.52, "rev-vdW-DF2": 4.07, "HSE06+D3(BJ)": 3.23}, "binding against two clusters, of 2 and 2 atoms": {"r²SCAN+rVV10": 5.1, "PBEsol": 5.77, "rev-vdW-DF2": 5.2, "HSE06+D3(BJ)": 4.61}}, "agreement_on_the_sign": {"heaped less flat, for the whole cluster (positive if flat is lower)": "too close to tell, as a value is within 0.05 eV of zero", "binding per atom, against lone adatoms": "all 4 methods agree"}, "structures_in_r²SCAN+rVV10": {"surface_cell_ang": [[12.58, 0.0], [-6.29, 10.89]], "flat": {"shape": "three-dimensional", "raised_atoms": 0, "distances_between_neighbours_ang": [2.26, 2.26, 2.27, 2.27, 2.69, 2.89], "each_atom's_nearest_in_the_slab_ang": ["H 2.49", "O 2.23, H 2.34, H 2.51", "O 2.27, H 2.37", "H 2.45"], "heights_over_the_clean_slab's_highest_atom_but_H_ang": [3.29, 2.15, 2.16, 3.25], "largest_move_of_a_slab_atom_but_H_ang": 0.2, "bader_charge_e": 0.11, "atoms'_Hirshfeld_moments_muB": [1.0, 0.0, 0.0, 1.0], "moment_of_the_cell_muB": 2.0, "highest_filled_and_lowest_empty_level_on_the_mesh_from_the_vacuum_eV": [-3.81, -2.95], "binding_within_the_cluster_lifted_off_and_frozen_eV": 11.85, "binding_of_that_frozen_cluster_to_the_slab_eV": 2.89, "distance_to_its_periodic_image_ang": 9.7, "atoms_from_its_middle_ang": ["Re 0.93 -1.09 0.58", "Re 1.03 0.87 -0.56", "Re -1.02 -0.88 -0.55", "Re -0.94 1.11 0.53"], "nearest_slab_atoms_ang": ["O 1.80 1.57 -2.54", "O -1.71 -1.42 -2.64", "H -0.81 1.43 -1.89", "H -0.99 -0.81 -2.91", "H 1.23 -1.25 -1.89", "H -3.13 0.46 -1.84", "H 2.56 2.19 -2.54", "O 1.05 -1.03 -2.84", "O -0.80 1.23 -2.86", "H 0.19 3.42 -1.84", "H 0.34 -3.21 -1.86", "H 3.86 -0.29 -1.85", "Al 2.19 0.09 -3.65"]}, "heaped": {"shape": "three-dimensional", "raised_atoms": 3, "distances_between_neighbours_ang": [2.25, 2.26, 2.26, 2.26, 2.74, 2.89], "each_atom's_nearest_in_the_slab_ang": ["H 3.25", "H 2.77", "O 2.17, O 2.20, H 2.42", "H 2.94"], "heights_over_the_clean_slab's_highest_atom_but_H_ang": [3.68, 3.49, 1.8, 3.54], "largest_move_of_a_slab_atom_but_H_ang": 0.23, "bader_charge_e": -0.01, "atoms'_Hirshfeld_moments_muB": [0.1, 0.9, 0.1, 0.9], "moment_of_the_cell_muB": 2.0, "highest_filled_and_lowest_empty_level_on_the_mesh_from_the_vacuum_eV": [-3.56, -2.94], "binding_within_the_cluster_lifted_off_and_frozen_eV": 11.96, "binding_of_that_frozen_cluster_to_the_slab_eV": 2.87, "distance_to_its_periodic_image_ang": 9.9, "atoms_from_its_middle_ang": ["Re 0.85 -1.07 0.55", "Re -1.36 -0.62 0.37", "Re -0.38 0.50 -1.33", "Re 0.90 1.18 0.41"], "nearest_slab_atoms_ang": ["O 0.21 -0.32 -3.24", "O -1.32 1.60 -3.00", "H -2.24 -0.74 -2.25", "H 1.06 0.18 -3.36", "H 1.37 2.30 -2.27", "H -2.11 2.09 -2.73", "O -2.38 -0.79 -3.23", "O 1.23 2.28 -3.23", "H 2.13 -2.10 -2.25", "Al -1.26 0.12 -4.45"]}}, "states_in_HSE06+D3(BJ)": {"flat": {"moment_of_the_cell_muB": 2.0, "highest_filled_and_lowest_empty_level_on_the_mesh_from_the_vacuum_eV": [-4.02, -2.6]}, "heaped": {"moment_of_the_cell_muB": 2.0, "highest_filled_and_lowest_empty_level_on_the_mesh_from_the_vacuum_eV": [-3.81, -2.64]}, "clean slab": {"band_edges_from_the_vacuum_on_a_3x3_mesh_through_Gamma_eV": [-6.32, -0.63]}, "D3's_part_of_heaped_less_flat_which_can_jump_with_coordination_eV": 0.29}, "lone_adatom": {"binding_against_the_free_atom_eV": {"r²SCAN+rVV10": 0.78, "PBEsol": 0.67, "rev-vdW-DF2": 0.6, "HSE06+D3(BJ)": 0.82}, "in_r²SCAN+rVV10": {"each_atom's_nearest_in_the_slab_ang": ["O 2.32"], "heights_over_the_clean_slab's_highest_atom_but_H_ang": [2.3], "largest_move_of_a_slab_atom_but_H_ang": 0.06, "bader_charge_e": 0.03, "atoms'_Hirshfeld_moments_muB": [4.8], "moment_of_the_cell_muB": 5.0, "highest_filled_and_lowest_empty_level_on_the_mesh_from_the_vacuum_eV": [-4.26, -2.43]}}, "free_atom's_unpaired_electrons": {"r²SCAN+rVV10": 5.0, "PBEsol": 5.0, "rev-vdW-DF2": 5.0, "HSE06+D3(BJ)": 5.0}, "bulk_metal_cohesive_energy_eV": {"r²SCAN+rVV10": 7.96, "PBEsol": 8.79, "rev-vdW-DF2": 8.08}, "clean_slab_in_r²SCAN+rVV10": {"band_edges_from_the_vacuum_on_a_3x3_mesh_through_Gamma_eV": [-5.57, -0.57]}, "other_runs": "Those of the lone adatom, the clean slab and the other references are in this pair's record of two atoms, and each smaller cluster's in its own.", "notes_on_the_results": {"doubts": ["Under the flat cluster of 3, a slab atom over 4.5 Å away moved by 1.1 Å, so its energy may include a change of the surface itself.", "The program questioned the state or energy of the lone adatom in HSE06+D3(BJ) (dispersion_reference_change)."]}, "run_times": ["relaxations with a learned potential, and not DFT, 5 runs (158 atoms): 1 to 19 s each on one shared H100.", "search for a cluster's structures on the learned potential PET-MAD-S v1.6.0 (158 atoms): 1,394 s on 8 vCPUs (AMD EPYC).", "search for a cluster's structures on the learned potential PET-OMat-S v1.0.0 (158 atoms): 1,223 s on 8 vCPUs (Intel Xeon).", "r²SCAN+rVV10 points of a first look at a cluster, in the DFT code, 10 runs (158 atoms): 336 to 731 s each on 8 vCPUs (AMD EPYC, AMD EPYC 9755, Intel Xeon).", "r²SCAN+rVV10 points of a first look at a cluster (first steps chosen on PET-OMat-S v1.0.0, corrected to them), in the DFT code, 4 runs (158 atoms): 570 to 1,001 s each on 8 vCPUs (AMD EPYC 9755, Intel Xeon).", "r²SCAN+rVV10 points of a first look at a cluster (first steps chosen on PET-MAD-S v1.6.0, corrected to them), in the DFT code, 3 runs (158 atoms): 936 to 1,797 s each on 8 vCPUs (AMD EPYC 9755, Intel Xeon).", "r²SCAN+rVV10 points that relax a cluster, in the DFT code, 4 runs (158 atoms): 157 to 476 s each on 8 vCPUs (AMD EPYC, Intel Xeon).", "r²SCAN+rVV10 points that relax a cluster (first steps chosen on PET-OMat-S v1.0.0, corrected to them), in the DFT code, 2 runs (158 atoms): 406 to 648 s each on 8 vCPUs (Intel Xeon).", "r²SCAN+rVV10 points that relax a cluster (first steps chosen on PET-MAD-S v1.6.0, corrected to them), in the DFT code (158 atoms): 391 s on 8 vCPUs (AMD EPYC).", "r²SCAN+rVV10 points that relax a cluster, with the search for lower states, in the DFT code, 2 runs (158 atoms): 817 to 2,123 s each on 16 vCPUs (Intel Xeon).", "PBEsol points that relax a cluster, with the search for lower states, in the DFT code, 2 runs (158 atoms): 302 to 357 s each on 16 vCPUs (AMD EPYC, Intel Xeon).", "rev-vdW-DF2 points that relax a cluster, with the search for lower states, in the DFT code, 2 runs (158 atoms): 333 to 870 s each on 16 vCPUs (AMD EPYC, Intel Xeon).", "HSE06+D3(BJ) single point of a cluster on its slab, with the search for lower states, in the DFT code, 2 runs (158 atoms): 162 to 201 s each on one H100.", "r²SCAN+rVV10 single points of a cluster lifted off its slab, with the search for lower states, in the DFT code, 2 runs (4 atoms): 671 to 850 s each on 8 vCPUs (Intel Xeon)."]}